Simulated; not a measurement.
{"formula": "CaBi4Ti4O15", "space_group": "Cmc2_1", "property": "orbital make-up of the electronic states", "method": {"name": "r²SCAN, with Löwdin's projections of the states", "program": "our DFT code", "known_error": "In our tests on 61 crystals, our DFT code and VASP agreed within 0.05 eV on a centre and 1 point on a share nine times in ten, but another choice of orbitals often changes a share by 10 to 60% of itself, and typically moves a centre by 0.1 eV, or by 0.3 for an early metal's d and 0.7 for a metal's p."}, "notes": ["Our DFT code projects the states on free atoms' orbitals, made orthogonal by Löwdin's method, and our own script averages over energy, so counts and shares are approximate.", "A shell's centre is the mean energy of the middle 80% of its filled states, over all its element's atoms, and its marks are the means around their 10% and 90% points. Its count includes its share of the bonds, so a formally empty shell has one too.", "What a shell has below the lowest energy that is counted, as in the 2s bands of N, O and F, is left out, so its count can be short.", "Energies are from the valence-band top, and states are counted down to −12 eV, or −17 for Bi 6s. A shell may have gaps between its marks, so its centre is a mean and needn't be a level. Weight in a distant band can pull a mark far out, and the centre too.", "The shares of the highest filled and the lowest empty state are means over any states that are degenerate with them. Those within 0.3 eV can differ, since a flatter band nearby can outweigh that state.", "The rest of the states lies in shells that aren't named, such as most elements' outer s, or in no orbital, as between the atoms. Most metals' empty p shells aren't projected on, so their neighbours' counts and shares take in part of that weight.", "The empty d shell of Ca is projected on for the shares, and not for the counts.", "The d shell of Ca is wide enough to take in part of the neighbours' states, so its weight in the filled states can be too high.", "These states are calculated without spin–orbit coupling, which would split Bi 6p.", "The remaining notes are on the crystal's structure and ground state.", "With spin–orbit coupling a gap in r²SCAN is usually too narrow, so it needn't be nearer the real one than the gap without."], "caution": "The crystal's structure or ground state is in some doubt; see the notes after the results.", "structure": {"cell": {"a": 40.844, "b": 5.415, "c": 5.464}, "sites": [["Ca", "4a", 0, 0.2398, -0.0003], ["Bi", "8b", 0.1012, 0.2452, 0.0219], ["Bi", "8b", 0.2188, 0.2723, 0.0447], ["Ti", "8b", 0.046, 0.2549, 0.4756], ["Ti", "8b", 0.1511, 0.2508, 0.4742], ["O", "4a", 0, 0.3292, 0.4262], ["O", "8b", 0.0385, 0.0395, 0.7285], ["O", "8b", 0.0528, 0.4534, 0.1484], ["O", "8b", 0.0934, 0.1864, 0.4277], ["O", "8b", 0.1369, 0.4862, 0.7195], ["O", "8b", 0.1467, 0.0318, 0.1765], ["O", "8b", 0.1936, 0.3063, 0.4648], ["O", "8b", 0.2501, 0.4895, 0.7676]], "relaxed_in": "r²SCAN", "starting_structure": "a guess, made by putting other elements into another crystal's structure, and relaxing or resizing it with learned potentials"}, "values": {"filled_shells": {"Bi 6s": {"electrons_per_atom": 1.8, "centre_eV": -8.04, "lower_mark_eV": -9.9, "upper_mark_eV": -0.9}, "Bi 6p": {"electrons_per_atom": 1.3, "centre_eV": -3.62, "lower_mark_eV": -5.0, "upper_mark_eV": -1.3}, "Ti 3d": {"electrons_per_atom": 2.0, "centre_eV": -3.17, "lower_mark_eV": -4.6, "upper_mark_eV": -1.4}, "O 2p": {"electrons_per_atom": 5.0, "centre_eV": -2.43, "lower_mark_eV": -4.5, "upper_mark_eV": -0.7}}, "shares_within_0.3_eV_of_the_valence_band_top_percent": {"O 2p": 80, "Bi 6s": 12, "Ti 3d": 3, "Bi 6p": 2, "the rest": 2}, "shares_within_0.3_eV_of_the_conduction_band_bottom_percent": {"Ti 3d": 90, "O 2p": 7, "Bi 6p": 2, "the rest": 1}, "shares_of_the_highest_filled_state_percent": {"O 2p": 86, "Bi 6s": 8, "Ti 3d": 2, "Bi 6p": 1, "the rest": 3}, "shares_of_the_lowest_empty_state_percent": {"Ti 3d": 93, "O 2p": 4, "Bi 6p": 2, "the rest": 1}}, "ground_state": {"method": "r²SCAN", "program": "our DFT code", "energy_above_hull_meV_per_atom": 0, "magnetic_order": "none"}, "notes_on_the_results": {"notes": ["The remaining notes are on the crystal's structure and ground state.", "The ground state's band edges weren't searched for again with spin–orbit coupling, so its gap with that may be too wide.", "Without spin–orbit coupling, a wide gap in r²SCAN of an oxide of Bi is typically within about 10% of the measured edge of absorption."]}, "run_times": {"this_property": ["Our DFT code, r²SCAN single point with density of states, 2 runs (48 atoms, 5×5×5 k-mesh, 1,210-point k-mesh for the density of states): 17 to 21 min each on 16 vCPUs (AMD EPYC).", "Of these, the runs added for the analysis of the shells (methods run: r²SCAN) used 5.5 vCPU-hours.", "Of these, the runs added for the analysis of the band edges (methods run: r²SCAN) used 4.6 vCPU-hours.", "A calculation may also rest on runs that weren't added for it."]}}